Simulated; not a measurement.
{"formula": "CaIrIn6", "space_group": "P4/mmm", "property": "orbital make-up of the electronic states", "method": {"name": "r²SCAN, with Löwdin's projections of the states", "program": "our DFT code", "known_error": "In our tests on 61 crystals, our DFT code and VASP agreed within 0.05 eV on a centre and 1 point on a share nine times in ten, but another choice of orbitals often changes a share by 10 to 60% of itself, and typically moves a centre by 0.1 eV, or by 0.3 for an early metal's d and 0.7 for a metal's p."}, "notes": ["Our DFT code projects the states on free atoms' orbitals, made orthogonal by Löwdin's method, and our own script averages over energy, so counts and shares are approximate.", "A shell's centre is the mean energy of the middle 80% of its filled states, over all its element's atoms, and its marks are the means around their 10% and 90% points. Its count includes its share of the bonds, so a formally empty shell has one too.", "Energies are from the Fermi level, and states are counted down to −12 eV, or −17 for In 5s and In 5p. A shell may have gaps between its marks, so its centre is a mean and needn't be a level. Weight in a distant band can pull a mark far out, and the centre too.", "Densities of states are of both spins, and are converged to about 5%, except beside narrow peaks and in dips. Those at the Fermi level are averaged over about 0.1 eV, so beside a steep edge they take in its tail.", "The rest of the states lies in shells that aren't named, such as most elements' outer s, or in no orbital, as between the atoms. Most metals' empty p shells aren't projected on, so their neighbours' counts and shares take in part of that weight.", "The empty d shell of Ca is projected on for the shares, and not for the counts.", "The d shell of Ca is wide enough to take in part of the neighbours' states, so its weight at the Fermi level can be too high.", "These states are calculated without spin–orbit coupling, which would split In 5p and Ir 5d."], "structure": {"cell": {"a": 4.544, "c": 9.731}, "sites": [["Ca", "1a", 0, 0, 0], ["Ir", "1b", 0, 0, 0.5], ["In", "2h", 0.5, 0.5, 0.1417], ["In", "4i", 0, 0.5, 0.3409]], "relaxed_in": "r²SCAN", "starting_structure": "a guess, made by putting other elements into a known structure and scaling its cell"}, "values": {"filled_shells": {"Ir 5d": {"electrons_per_atom": 8.2, "centre_eV": -2.38, "lower_mark_eV": -4.2, "upper_mark_eV": -1.0}, "In 5s": {"electrons_per_atom": 1.1, "centre_eV": -5.82, "lower_mark_eV": -8.8, "upper_mark_eV": -2.0}, "In 5p": {"electrons_per_atom": 2.1, "centre_eV": -3.17, "lower_mark_eV": -7.4, "upper_mark_eV": -0.6}}, "states_at_the_fermi_level_per_eV_per_atom": 0.36, "mean_states_per_eV_per_atom_in_ranges_from_the_fermi_level": {"−1.5 to 0 eV": 0.52, "−0.3 to 0 eV": 0.35, "0 to 0.3 eV": 0.35, "0 to 1.5 eV": 0.31}, "shares_at_the_fermi_level_percent": {"In 5p": 65, "Ir 5d": 13, "In 5s": 10, "Ca 3d": 8, "the rest": 5}, "states_at_the_fermi_level_per_eV_per_atom_of_its_element": {"Ca 3d": 0.24, "Ir 5d": 0.37, "In 5s": 0.047, "In 5p": 0.31}}, "ground_state": {"method": "r²SCAN", "program": "our DFT code", "energy_above_hull_meV_per_atom": 53, "magnetic_order": "none"}, "notes_on_the_results": {"notes": ["Within 1.5 eV of the Fermi level the density of states, per eV and atom and averaged over about 0.1 eV, is highest (0.69) at −1.00 eV. Within 1.5 eV of the Fermi level it is lowest (0.20) at +0.95 eV."]}, "run_times": {"this_property": ["Our DFT code, r²SCAN single point with density of states, 2 runs (8 atoms, 256 k-points, 1,575-point k-mesh for the density of states): 16 to 18 s each on 16 vCPUs (AMD EPYC).", "Of these, the runs added for the analysis of the shells (methods run: r²SCAN) used 4.8 vCPU-minutes.", "Of these, the runs added for the analysis of the Fermi level (methods run: r²SCAN) used 4.3 vCPU-minutes.", "A calculation may also rest on runs that weren't added for it."]}}